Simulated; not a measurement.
{"series": "O at the grain boundaries of Ta (bcc)", "what_changes": "the boundary", "about": "These values are gathered from the members' own records, and the series may have further members that aren't given here. A pair of members is compared in the methods that have both. The methods disagree on it if two put it in opposite orders, each by more than any stated margin, and it's otherwise too close to tell if one is within that margin. Signs are counted likewise. A percentage is null where the mean size is within the margin. Agreement between methods doesn't show that they're right.", "quantities": [{"quantity": "segregation energy, in eV: the guest's lowest form at the boundary less its lowest in the bulk, so negative where it's bound", "methods_and_checks": ["r²SCAN relaxations, from a learned potential's search, with the other methods as single points on those structures, scaled to their own lattices. They're at 0 K, with one guest in a small periodic cell. In our tests on 14 cases in metals, twice the area moved the lowest segregation energy by 0.04 eV on average (6% of the mean size, and at most 0.20 eV), and the change in the work of separation by 0.05 eV on average (5% of the mean size, and at most 0.39 eV). Harder searches on other potentials found a form over 0.05 eV lower, in the bulk or at the boundary, in none of 40 random cases, and on the faces in 1 of 40. This sort missed its lab check, of segregation energies in metals. Differences between guests' enthalpies in one metal were off by 0.43 eV, or 139% of their measured size. The median of three of our higher-energy boundaries stood for a polycrystal. Ours is the lowest site's energy at 0 K, while a measurement is made hot, and averages over many sites."], "members": [{"member": "Σ3 (112)[1-10] symmetric tilt boundary", "r²SCAN": -0.32, "PBEsol": -0.35, "RPBE": -0.31}, {"member": "Σ3 (111)[1-10] symmetric tilt boundary", "r²SCAN": -0.6, "PBEsol": -0.61, "RPBE": -0.57}], "agreement": {"margin": 0.05, "all methods": {"on_each_member's_sign": {"agree": 2, "disagree": 0}, "on_each_pair's_order": {"agree": 1, "disagree": 0}}, "PBEsol against r²SCAN": {"on_each_member's_sign": {"agree": 2, "disagree": 0}, "on_each_pair's_order": {"agree": 1, "disagree": 0}, "mean_difference": -0.02, "mean_absolute_difference_as_percent_of_the_mean_size": 4.3, "mean_absolute_difference_in_changes_between_members_as_percent_of_their_mean_size": 7.1}, "RPBE against r²SCAN": {"on_each_member's_sign": {"agree": 2, "disagree": 0}, "on_each_pair's_order": {"agree": 1, "disagree": 0}, "mean_difference": 0.02, "mean_absolute_difference_as_percent_of_the_mean_size": 4.3, "mean_absolute_difference_in_changes_between_members_as_percent_of_their_mean_size": 7.1}}}, {"quantity": "change in the ideal work of separation, in eV for each guest, when the boundary is parted into two free faces, with the guest in its lowest form on or just under either face", "methods_and_checks": ["r²SCAN relaxations, from a learned potential's search, with the other methods as single points on those structures, scaled to their own lattices. They're at 0 K, with one guest in a small periodic cell. In our tests on 14 cases in metals, twice the area moved the lowest segregation energy by 0.04 eV on average (6% of the mean size, and at most 0.20 eV), and the change in the work of separation by 0.05 eV on average (5% of the mean size, and at most 0.39 eV). Harder searches on other potentials found a form over 0.05 eV lower, in the bulk or at the boundary, in none of 40 random cases, and on the faces in 1 of 40. This sort passed its lab check, of the sign of a guest's effect on cohesion in metals. Most of those measurements are loose, and the size of the change is unchecked."], "members": [{"member": "Σ3 (112)[1-10] symmetric tilt boundary", "note": "In r²SCAN, on the faces, the cell without the guest is magnetic, which may be an artefact.", "r²SCAN": -0.93, "PBEsol": -0.95, "RPBE": -1.24}, {"member": "Σ3 (111)[1-10] symmetric tilt boundary", "note": "In r²SCAN, on the faces, the cell without the guest is magnetic, which may be an artefact.", "r²SCAN": -0.55, "PBEsol": -0.55, "RPBE": -0.84}], "agreement": {"margin": 0.05, "all methods": {"on_each_member's_sign": {"agree": 2, "disagree": 0}, "on_each_pair's_order": {"agree": 1, "disagree": 0}}, "PBEsol against r²SCAN": {"on_each_member's_sign": {"agree": 2, "disagree": 0}, "on_each_pair's_order": {"agree": 1, "disagree": 0}, "mean_difference": -0.01, "mean_absolute_difference_as_percent_of_the_mean_size": 1.4, "mean_absolute_difference_in_changes_between_members_as_percent_of_their_mean_size": 5.3}, "RPBE against r²SCAN": {"on_each_member's_sign": {"agree": 2, "disagree": 0}, "on_each_pair's_order": {"agree": 1, "disagree": 0}, "mean_difference": -0.3, "mean_absolute_difference_as_percent_of_the_mean_size": 40.5, "mean_absolute_difference_in_changes_between_members_as_percent_of_their_mean_size": 5.3}}}]}